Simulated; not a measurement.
{"formula": "Ra2CdWO6", "space_group": "Fm-3m", "property": "band gap", "method": {"name": "HSE06, without phonons or spin–orbit coupling, but for the values that name the coupling", "program": "dft"}, "notes": ["HSE06's band edges were sought on its k-mesh, at points where the ground state's bands lie at or near their edges, and where its own levels pointed to a narrower gap. So a place that symmetry doesn't fix is usually taken from those bands, and is only rough.", "The change that spin–orbit coupling makes to the gap is from HSE06 made self-consistent with it.", "Coordinates of k are in the reciprocal axes of the conventional cell.", "The remaining notes are on the crystal's structure and ground state.", "Nearly all the compounds of Ra from which the hull is built are copies of like elements' compounds, so a missing competing phase is likelier than usual."], "structure": {"cell": {"a": 8.458}, "sites": [["Ra", "8c", 0.25, 0.25, 0.25], ["Cd", "4a", 0, 0, 0], ["W", "4b", 0.5, 0.5, 0.5], ["O", "24e", 0.272, 0, 0]], "relaxed_in": "r²SCAN", "starting_structure": "a guess, made by putting other elements into another crystal's structure, with its cell estimated from like compounds, by learned potentials and a fit to DFT's volumes"}, "values": {"band_gap_eV": 4.58, "gap_type": "indirect", "valence_top_at": "near k = (0.45, 0.45, 0.04)", "conduction_bottom_at": "X", "least_direct_gap_eV": 4.71, "least_direct_gap_at": "X", "band_gap_with_spin_orbit_eV": 4.47, "least_direct_gap_with_spin_orbit_eV": 4.7}, "ground_state": {"method": "r²SCAN", "program": "dft", "energy_above_hull_meV_per_atom": 0, "band_gap_eV": 3.57, "band_gap_with_spin_orbit_eV": 3.48, "magnetic_order": "none"}, "notes_on_the_results": {"on_the_method": {"known_error": "In our tests on 35 oxides of early transition metals to which it gave over 4 eV, HSE06's gap was always wider than the measured one, mostly an edge of absorption, by 1.0 eV on average."}}, "run_times": {"this_property": ["HSE06 single point with band energies, 2 runs (10 atoms): 16 s (4×4×4 k-mesh, bands at 1 k-point) and 20 s (3×3×3 k-mesh, bands at 3 k-points) on 16 vCPUs (Intel Xeon).", "HSE06+SOC single point with band energies (10 atoms, 3×3×3 k-mesh, bands at 3 k-points): 4.4 min on 32 vCPUs (Intel Xeon).", "Together these used 2.5 vCPU-hours."]}}